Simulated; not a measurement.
{"formula": "SrNiRuB2", "space_group": "I-4m2", "property": "magnetic ground state among collinear orders", "method": {"name": "r²SCAN", "program": "dft", "known_error": "On metals of V to Ni other than oxides and halides in our tests, it told rightly whether a magnet has a net moment or is an antiferromagnet in 82 of 96, made strong magnets' net moments 14% too large on average, and gave moments to 13 of 22 that have no magnetic order. Its competing phases and elements may have used any of our builds. Put on one zero, their energies agreed within 0.13 meV per atom in nine of ten, but about one magnetic run in fifty ended in another state."}, "structure": {"cell": {"a": 3.745, "c": 10.732}, "sites": [["Sr", "2a", 0, 0, 0], ["Ni", "2c", 0, 0.5, 0.25], ["Ru", "2d", 0, 0.5, 0.75], ["B", "4e", 0, 0, 0.3263]], "relaxed_in": "r²SCAN", "starting_structure": "a guess, made by putting other elements into another crystal's structure, and relaxing or resizing it with learned potentials"}, "values": {"magnetic_order": "none", "kind_of_order_is_decided_in_this_method": true, "net_moment_μB_per_formula_unit": 0.0}, "ground_state": {"method": "r²SCAN", "program": "dft", "energy_above_hull_meV_per_atom": 0}, "notes_on_the_results": {"notes": ["No lower state came from starting with parallel spins."]}}